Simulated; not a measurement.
{"formula": "TeS", "space_group": "P1", "property": "surface energy and band edges", "of": {"face": "(0 1 1)", "terminations": ["half a plane of Te, with Te at 0.23 Å and S at 1.31 Å beneath it as cut", "half a plane of Te, with S at 0.37 Å beneath it as cut"]}, "method": {"name": "r²SCAN+rVV10 on a slab", "program": "dft"}, "notes": ["The cut leaves half of one plane on each side, and a face that ends in a whole plane can have very different values.", "The cut breaks 2.1 Te–S (2.46 Å) bonds per nm², for the two new faces together.", "The slab's two sides differ, so its energy and stress are their means, and any pair of numbers is in the order of the terminations.", "The slab is bare and stoichiometric. A learned potential (PET-OMat) chose its cut.", "The values leave out spin–orbit coupling.", "The remaining notes are on the crystal's structure and ground state.", "Without spin–orbit coupling, a narrow gap in r²SCAN+rVV10 of a compound of Sb, Te, Hg or Tl can be too wide as well as too narrow.", "With spin–orbit coupling a gap in r²SCAN+rVV10 is usually too narrow, so it needn't be nearer the real one than the gap without."], "caution": "Some of these results are doubtful; see the notes after them.", "structure": {"cell": {"a": 4.274, "b": 4.384, "c": 10.332, "alpha": 89.4, "beta": 89.12, "gamma": 62.41}, "sites": [["Te", "1a", 0, 0, 0], ["Te", "1a", 0.0013, 1.0016, 0.524], ["Te", "1a", 0.7335, 0.7283, 0.3352], ["S", "1a", 0.5356, 0.1928, 0.1678], ["S", "1a", 0.5262, 0.2045, 0.6948], ["S", "1a", 0.725, 0.8136, 0.8319]], "relaxed_in": "r²SCAN+rVV10", "starting_structure": "a guess, made by putting other elements into another crystal's structure, and relaxing or resizing it with learned potentials", "slab": {"atoms": 72, "thickness_A": 21.8, "surface_cell": {"a": 8.55, "b": 11.18, "gamma": 80.4}}}, "values": {"mean_surface_energy_J_per_m2": null, "ionisation_energy_eV": null, "electron_affinity_eV": null}, "ground_state": {"method": "r²SCAN+rVV10", "program": "dft", "energy_above_hull_meV_per_atom": 38, "magnetic_order": "none"}, "notes_on_the_results": {"notes": ["As cut, the slab has an electric field inside, from a polar cut or from charge that passes between its sides, and it wasn't relaxed. Another termination of this face needn't have one. Such a field tilts a slab's levels, and makes its energy depend on its thickness. So its figures are unreliable, and none is given as a value."], "on_the_method": {"known_error": "None applies, since it gives no value."}}, "run_times": {"this_property": ["The learned potential PET-OMat, first guess at the structure, which DFT may not use (6 atoms): 12 s on 4 vCPUs (AMD EPYC).", "The learned potential PET-OMat, screening and relaxations of candidate slabs, 5 runs (at most 128 atoms): from 63 s (1 face) to 4.9 min (14 faces) on 16 vCPUs (AMD EPYC), summing to 12 min.", "r²SCAN+rVV10 single point, 27 runs: from 11 s (12 atoms, 120 k-points) to 3.0 min (72 atoms, 35 k-points, cell with vacuum) on 16 vCPUs, summing to 32 min.", "r²SCAN+rVV10 single point, 5 runs: from 12 s (6 atoms, 70 k-points) to 19 s (12 atoms, 42 k-points) on 4 vCPUs (AMD EPYC), summing to 75 s.", "r²SCAN+rVV10 relaxation in a fixed cell, 4 runs (cell with vacuum): from 59 s (48 atoms, 4 k-points, 8 steps) to 2.2 min (72 atoms, 6 k-points, 8 steps) on 16 vCPUs (AMD EPYC), summing to 6.4 min.", "r²SCAN+rVV10 single point with band energies, 2 runs (72 atoms, 12 k-points, bands at 17 k-points, cell with vacuum): 2.8 to 3.4 min each on 16 vCPUs (AMD EPYC).", "r²SCAN+rVV10 single point with band energies, 2 runs (6 atoms, bands at 1 k-point): 10 s (50 k-points) and 18 s (96 k-points) on 4 vCPUs.", "HSE06 single point with band energies (6 atoms, 96 k-points, bands at 7 k-points): 35 s on 16 vCPUs (AMD EPYC).", "HSE06 single point, 2 runs (48 atoms, 4 k-points, cell with vacuum): 97 s to 1.8 min each on 16 vCPUs (AMD EPYC).", "Together these used 16 vCPU-hours.", "These runs were for 7 cuts of its faces together."]}}